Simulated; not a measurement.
{"material": "Pm-3m NbRh₃(110) on P2₁/m TiS₃(10-1)", "family": "metals on semiconductors and insulators", "design": {"substrate": "TiS3", "film": "NbRh3", "fit": 1}, "method": "One abrupt interface between two stoichiometric slabs in vacuum, at 0 K, with the film strained to the substrate. Indices are on the axes of each space group's standard setting. Each crystal was relaxed beforehand in r²SCAN+rVV10 in VASP. The learned potential PET-MAD ranked its faces and endings, and with D3 chose the arrangement, and but for magnetic metals and some other magnets set the film's thinning and inner displacements and each slab's far face, which DFT holds as they are. r²SCAN+rVV10 in our DFT code (PAW, 480 eV, dipole correction) relaxed up to 6 Å on each side of the interface, and the same atoms of each slab alone, for up to three pairs of endings. The values are those of the pair with the highest work of separation less the cost of its two cuts, which is the potential's less what the bare slabs gain in DFT. Band edges are those of the unstrained bulk crystals in HSE06, plus any spin–orbit shift from r²SCAN in VASP, lined up by the atoms' potentials in each slab's middle, and followed to the interface along any field there.", "check_against_measurements": {"summary": "The barriers were compared with published measurements on 249 pairs, whatever face was measured and with a pair's two barriers related by its measured gap, and were 0.45 eV off for electrons and 0.53 for holes (root mean square), with the largest misses on wide gaps. Their differences between two substrates under one metal beat predicting none, though for electrons only narrowly without the gaps of over 5 eV, but those between two metals on one substrate didn't: they were 0.44 eV off against 0.38, though 70% of those measured at 0.2 eV or more had the right sign. The works were compared with those of 62 pairs, mostly from liquid drops on ceramics or glass and then raised by 28% (the median by which the solid metals' calculated surface energies exceed their liquids' measured surface tensions), and were 0.76 J/m² too high on average, most of all on nitrides, SiC and diamond, and their differences were worse than predicting none (1.04 against 0.54 J/m²). The dipole is unchecked. Where two metals' barriers were calculated to differ by 0.65 eV or more, the measured difference was typically a third of that, so a ranking of metals is the calculation's, and may not hold in real contacts. The 25 electron barriers that were calculated at 0.6 eV or less, with 1.5 eV or more for holes, were 0.5 eV too low on average. About a fifth of the library was added after this comparison: most of its magnets, ordered alloys and semimetals, every crystal of over 24 atoms, and those with Pr, Nd or a noble gas. Eleven electron barriers with those metals, seven of them Cr's, were then 0.77 eV off, or 0.43 without Cr on BN, which was 2.2 eV too low. Three more were stopped unfinished.", "properties": {"electron barrier": {"bar": "missed, with an error in a change of substrate of 0.63 eV, against a bar of 0.40 and 1.31 for predicting no change", "least_change_taken_as_resolved": "0.65 eV"}, "hole barrier": {"bar": "missed, with an error in a change of substrate of 0.80 eV, against a bar of 0.40 and 1.71 for predicting no change", "least_change_taken_as_resolved": "0.8 eV"}}, "failed": {"a barrier's change between two metals on one substrate": "an error of 0.44 eV, against a bar of 0.40 and 0.38 for predicting no change", "work of separation": "an error in a change of 1.04 J/m², against a bar of 0.45 and 0.54 for predicting no change"}}, "known_limit": "Against measurements of liquid metals on crystals with a gap, this method's works of separation did worse than predicting no change. They are those of ideal, clean faces, and can be many times the measured ones, above all on diamond, SiC and nitrides.", "warnings": ["Nothing tests how far the two crystals would react in time, or whether this interface could be grown. Other faces, endings or oxygen contents can give very different values."], "caution": "Some of these results are doubtful; see the notes after them.", "substrate": {"formula": "TiS3", "space_group": "P2_1/m", "lattice_lengths_A": [4.988, 3.403, 8.81], "face": "(10-1)", "cells_in_the_ending": 1, "outer_planes_before_relaxing": "S, S₂ at 0.4 Å, Ti at 0.7 Å, Ti at 1.9 Å", "on_the_relaxed_bare_face": "each element's outermost atom lies at a depth of 0.0 Å for S and 0.8 Å for Ti", "hse06_gap_eV": 1.09, "r2scan_rvv10_gap_without_spin_orbit_coupling_eV": 0.49, "spin_orbit_coupling_included": false, "bare_ionisation_energy_eV": 5.71, "bare_electron_affinity_eV": 4.63}, "film": {"formula": "NbRh3", "space_group": "Pm-3m", "lattice_lengths_A": [3.86, 3.86, 3.86], "face": "(110)", "cells_in_the_ending": 1, "outer_planes_before_relaxing": "NbRh, Rh₂ at 1.4 Å, NbRh at 2.7 Å", "on_the_relaxed_bare_face": "each element's outermost atom lies at a depth of 0.0 Å for Rh and 0.1 Å for Nb", "note": "The lattice lengths are the unstrained crystal's, and the bare levels the strained film's.", "bare_work_function_eV": 4.1}, "fit": "3 cells of NbRh₃(110) on 2 of TiS₃(10-1), with [1-11] along [010], in 65.0 Å² and 140 atoms; the film is strained by +1.8% and +1.0% in the plane and −0.7% along its normal", "values": {"electron_barrier_eV": 0.25, "hole_barrier_eV": 0.84, "work_of_separation_J_per_m2": 2.96, "shortest_distance_across_A": 2.34, "interface_dipole_eV": -0.78}, "standard_errors": {"electron_barrier_eV": 0.2, "hole_barrier_eV": 0.2, "interface_dipole_eV": 0.2}, "definitions": {"electron_barrier_eV": "The substrate's conduction edge less the Fermi level.", "hole_barrier_eV": "The Fermi level less the substrate's valence edge.", "work_of_separation_J_per_m2": "The energy to part the interface into two relaxed slabs, with the film still strained.", "shortest_distance_across_A": "The shortest distance between an atom of the substrate and one of the film.", "interface_dipole_eV": "How far joining raises the film's levels against the substrate's, from where a common vacuum level puts them.", "standard_errors": "Rough allowances for tied endings, a field in a slab, charge in r²SCAN's bands or a semimetal's gap on the k-mesh. They aren't statistical, and leave out the method's own error."}, "search": ["the learned potential PET-MAD, with D3's dispersion, relaxed 32 placings of 3 pairs of endings, and has a work of separation of 3.12 J/m² for this one", "TiS₃ ends, before relaxing and in one cell of its face, in S, S₂ at 0.4 Å, Ti at 0.7 Å, Ti at 1.9 Å", "NbRh₃ ends, before relaxing and in one cell of its face, in NbRh, Rh₂ at 1.4 Å, NbRh at 2.7 Å"], "other_endings": ["in the same DFT with NbRh₃ ending in Rh₂, NbRh at 1.4 Å, Rh₂ at 2.7 Å, which ranks 0.40 J/m² behind: electron barrier 0.47 eV, hole barrier 0.61 eV, dipole −0.76 eV and work of separation 2.56 J/m², with a bare work function of 4.34 eV for NbRh₃ and Rh–S nearest across (its joined cell's furthest atom, of S, moved 1.83 Å; less sure, for a rearranged joined cell and the start of a reaction or of mixing)", "in the same DFT with NbRh₃ ending in Rh, NbRh at 1.4 Å, Rh₂ at 2.7 Å (the cut goes through a plane of Rh₂, and leaves it partly filled, with Rh), which ranks 0.44 J/m² behind: electron barrier 0.32 eV, hole barrier 0.76 eV, dipole −0.81 eV and work of separation 2.84 J/m², with a bare work function of 4.14 eV for NbRh₃ and Rh–S nearest across (its joined cell's furthest atom, of S, moved 2.66 Å; less sure, for charge in r²SCAN's own bands, a rearranged joined cell and the start of a reaction or of mixing)"], "bonding": "shortest distance across 2.34 Å (Rh–S, the film's atom first); contacts within 1.17 times their covalent radii and 0.7 Å of both atoms' shortest: Rh–S 18.5 per nm² at 2.34–2.57 Å, Nb–S 13.9 per nm² at 2.35–2.72 Å", "structure": {"cell_A": [[6.806, 0.0, 0.0], [0.0, 9.548, 0.0], [0.0, 0.0, 50.4]], "symbols": "S S S Ti Ti S S S S S S Ti Ti S S S S S S Ti Ti S S S S S S Ti Ti S S S S S S Ti Ti S S S S S S Ti Ti S S S S S S Ti Ti S S S S S S Ti Ti S S S S S S Ti Ti S S S S S S Ti Ti S S S Rh Rh Nb Rh Rh Rh Nb Rh Rh Rh Nb Rh Rh Rh Nb Rh Rh Rh Nb Rh Rh Rh Nb Rh Rh Rh Nb Rh Rh Rh Nb Rh Rh Rh Nb Rh Rh Rh Nb Rh Rh Rh Nb Rh Rh Rh Nb Rh Rh Rh Nb Rh Rh Rh Nb Rh Rh Rh Nb Rh", "substrate_atoms": 80, "positions_from_the_learned_potential_A": [[0.85, 6.17, 7.61], [0.85, 2.99, 7.79], [2.55, 8.89, 7.93], [2.55, 4.7, 8.46], [0.85, 7.97, 9.48], [0.85, 3.48, 9.79], [2.55, 0.2, 9.78], [2.55, 6.39, 10.28], [0.85, 8.18, 12.15], [0.85, 4.79, 12.53], [2.55, 1.44, 12.54], [2.55, 6.56, 12.86], [0.85, 0.46, 14.07], [0.85, 5.58, 14.4], [2.55, 2.24, 14.41], [2.55, 8.39, 14.78], [0.85, 0.65, 16.71], [0.85, 6.8, 17.09], [2.55, 3.46, 17.1], [2.55, 8.57, 17.43], [0.85, 2.47, 18.63], [0.85, 7.59, 18.96], [2.55, 4.25, 18.97], [2.55, 0.85, 19.35], [0.85, 2.66, 21.28], [0.85, 8.81, 21.66], [2.55, 5.47, 21.67], [2.55, 1.04, 21.99], [0.85, 4.49, 23.2], [0.85, 0.06, 23.52], [2.55, 6.26, 23.53], [2.57, 2.84, 23.85], [0.83, 4.65, 25.83], [0.95, 1.44, 26.67], [2.55, 7.83, 26.09], [2.64, 2.89, 26.17], [0.87, 6.69, 26.92], [6.22, 2.94, 28.88], [0.46, 9.25, 29.78], [1.79, 6.08, 28.89], [4.26, 6.17, 7.61], [4.25, 2.99, 7.79], [5.96, 8.89, 7.93], [5.95, 4.7, 8.46], [4.25, 7.97, 9.48], [4.25, 3.48, 9.79], [5.96, 0.2, 9.78], [5.96, 6.39, 10.28], [4.25, 8.18, 12.15], [4.25, 4.79, 12.53], [5.96, 1.44, 12.54], [5.96, 6.56, 12.86], [4.25, 0.46, 14.07], [4.25, 5.58, 14.4], [5.96, 2.24, 14.41], [5.96, 8.39, 14.78], [4.25, 0.65, 16.71], [4.25, 6.8, 17.09], [5.96, 3.46, 17.1], [5.96, 8.57, 17.43], [4.25, 2.47, 18.63], [4.25, 7.59, 18.96], [5.96, 4.25, 18.97], [5.96, 0.85, 19.35], [4.25, 2.66, 21.28], [4.25, 8.81, 21.66], [5.96, 5.47, 21.67], [5.96, 1.04, 21.99], [4.25, 4.49, 23.2], [4.25, 0.06, 23.52], [5.96, 6.26, 23.53], [5.94, 2.88, 23.93], [4.2, 4.67, 26.6], [4.29, 1.34, 26.38], [5.76, 7.79, 26.6], [5.93, 2.92, 26.47], [3.93, 6.98, 27.81], [2.78, 2.84, 29.76], [3.84, 9.1, 28.9], [5.13, 6.0, 29.76], [5.07, 1.2, 42.79], [2.75, 2.84, 42.79], [0.5, 2.02, 41.61], [2.77, 0.43, 41.52], [2.77, 2.82, 40.2], [5.04, 1.23, 40.2], [2.77, 0.43, 38.88], [0.5, 2.02, 38.85], [5.04, 1.23, 37.52], [2.77, 2.82, 37.52], [0.5, 2.02, 36.16], [2.77, 0.43, 36.16], [2.78, 2.81, 34.81], [5.04, 1.22, 34.8], [2.78, 0.41, 33.49], [0.48, 2.03, 33.44], [5.01, 1.24, 32.09], [2.74, 2.82, 32.13], [0.5, 2.07, 30.77], [2.71, 0.45, 30.76], [0.53, 4.38, 42.79], [5.01, 6.02, 42.79], [2.77, 5.21, 41.61], [5.04, 3.61, 41.52], [5.04, 6.0, 40.2], [0.5, 4.41, 40.2], [5.04, 3.62, 38.88], [2.77, 5.2, 38.85], [0.5, 4.41, 37.52], [5.04, 6.0, 37.52], [2.77, 5.2, 36.16], [5.04, 3.61, 36.16], [5.05, 5.99, 34.8], [0.5, 4.4, 34.8], [5.05, 3.6, 33.49], [2.75, 5.21, 33.46], [0.49, 4.43, 32.1], [5.01, 6.02, 32.12], [2.77, 5.18, 30.89], [4.97, 3.62, 30.73], [2.8, 7.56, 42.79], [0.48, 9.2, 42.79], [5.04, 8.39, 41.61], [0.5, 6.8, 41.52], [0.5, 9.18, 40.2], [2.77, 7.59, 40.2], [0.5, 6.8, 38.88], [5.04, 8.39, 38.85], [2.77, 7.59, 37.52], [0.5, 9.18, 37.52], [5.04, 8.39, 36.16], [0.5, 6.79, 36.16], [0.51, 9.18, 34.81], [2.78, 7.59, 34.81], [0.52, 6.81, 33.48], [5.03, 8.4, 33.45], [2.75, 7.61, 32.11], [0.47, 9.21, 32.13], [5.04, 8.41, 30.8], [0.49, 6.83, 30.77]], "relaxed_positions_A": [[0.85, 6.17, 7.61], [0.85, 2.99, 7.79], [2.55, 8.89, 7.93], [2.55, 4.7, 8.46], [0.85, 7.97, 9.48], [0.85, 3.48, 9.79], [2.55, 0.2, 9.78], [2.55, 6.39, 10.28], [0.85, 8.18, 12.15], [0.85, 4.79, 12.53], [2.55, 1.44, 12.54], [2.55, 6.56, 12.86], [0.85, 0.46, 14.07], [0.85, 5.58, 14.4], [2.55, 2.24, 14.41], [2.55, 8.39, 14.78], [0.85, 0.65, 16.71], [0.85, 6.8, 17.09], [2.55, 3.46, 17.1], [2.55, 8.57, 17.43], [0.85, 2.47, 18.63], [0.85, 7.59, 18.96], [2.55, 4.25, 18.97], [2.55, 0.85, 19.35], [0.85, 2.66, 21.28], [0.85, 8.81, 21.66], [2.55, 5.47, 21.67], [2.55, 1.04, 21.99], [0.85, 4.49, 23.2], [0.85, 0.06, 23.52], [2.55, 6.26, 23.53], [2.57, 2.84, 23.83], [0.82, 4.64, 25.82], [0.94, 1.44, 26.64], [2.51, 7.85, 26.11], [2.63, 2.89, 26.18], [0.83, 6.69, 26.92], [6.22, 2.93, 28.88], [0.53, 9.22, 29.79], [1.76, 6.06, 28.87], [4.26, 6.17, 7.61], [4.25, 2.99, 7.79], [5.96, 8.89, 7.93], [5.95, 4.7, 8.46], [4.25, 7.97, 9.48], [4.25, 3.48, 9.79], [5.96, 0.2, 9.78], [5.96, 6.39, 10.28], [4.25, 8.18, 12.15], [4.25, 4.79, 12.53], [5.96, 1.44, 12.54], [5.96, 6.56, 12.86], [4.25, 0.46, 14.07], [4.25, 5.58, 14.4], [5.96, 2.24, 14.41], [5.96, 8.39, 14.78], [4.25, 0.65, 16.71], [4.25, 6.8, 17.09], [5.96, 3.46, 17.1], [5.96, 8.57, 17.43], [4.25, 2.47, 18.63], [4.25, 7.59, 18.96], [5.96, 4.25, 18.97], [5.96, 0.85, 19.35], [4.25, 2.66, 21.28], [4.25, 8.81, 21.66], [5.96, 5.47, 21.67], [5.96, 1.04, 21.99], [4.25, 4.49, 23.2], [4.25, 0.06, 23.52], [5.96, 6.26, 23.53], [5.94, 2.87, 23.92], [4.19, 4.67, 26.58], [4.28, 1.34, 26.33], [5.73, 7.79, 26.57], [5.93, 2.92, 26.51], [3.91, 6.99, 27.84], [2.78, 2.83, 29.77], [3.91, 9.11, 28.91], [5.11, 5.98, 29.77], [5.07, 1.2, 42.8], [2.75, 2.84, 42.8], [0.5, 2.03, 41.63], [2.77, 0.43, 41.53], [2.77, 2.82, 40.21], [5.04, 1.23, 40.21], [2.77, 0.44, 38.89], [0.5, 2.02, 38.86], [5.04, 1.23, 37.53], [2.77, 2.82, 37.53], [0.5, 2.02, 36.18], [2.77, 0.43, 36.18], [2.78, 2.81, 34.82], [5.04, 1.23, 34.81], [2.79, 0.42, 33.49], [0.48, 2.04, 33.45], [5.01, 1.24, 32.09], [2.75, 2.82, 32.14], [0.51, 2.04, 30.78], [2.7, 0.45, 30.74], [0.53, 4.38, 42.8], [5.01, 6.02, 42.8], [2.77, 5.21, 41.63], [5.04, 3.62, 41.53], [5.04, 6.0, 40.21], [0.5, 4.41, 40.21], [5.04, 3.62, 38.89], [2.77, 5.21, 38.86], [0.5, 4.41, 37.53], [5.04, 6.0, 37.53], [2.77, 5.21, 36.18], [5.04, 3.61, 36.18], [5.05, 6.0, 34.81], [0.5, 4.41, 34.82], [5.06, 3.6, 33.49], [2.75, 5.21, 33.45], [0.48, 4.43, 32.09], [5.02, 6.02, 32.12], [2.76, 5.18, 30.88], [4.95, 3.64, 30.71], [2.8, 7.57, 42.8], [0.48, 9.21, 42.8], [5.04, 8.39, 41.63], [0.5, 6.8, 41.53], [0.5, 9.18, 40.21], [2.77, 7.59, 40.21], [0.5, 6.8, 38.89], [5.04, 8.39, 38.86], [2.77, 7.59, 37.53], [0.5, 9.18, 37.53], [5.04, 8.39, 36.18], [0.5, 6.8, 36.18], [0.51, 9.18, 34.82], [2.77, 7.59, 34.82], [0.52, 6.79, 33.49], [5.03, 8.4, 33.46], [2.75, 7.62, 32.1], [0.49, 9.2, 32.15], [5.07, 8.41, 30.83], [0.48, 6.85, 30.76]], "largest_force_eV_per_A": 0.016}, "notes_on_the_results": {"warnings": ["The Fermi level has reached r²SCAN's own conduction band, whose carriers hold it back, so the barriers are less sure. The edges are read just behind the relaxed atoms.", "The joined cell has rearranged, moving an atom of S in TiS₃ by 2.8 Å, and another search could end elsewhere.", "The crystals have begun to react or mix, and the values include that. These atoms have lost at least half of their shortest bonds to their own crystal, and are bonded to the other: 3 S of TiS₃ (from S to Rh), 1 S of TiS₃ (from S to Nb) and 1 S of TiS₃ (from Ti to Rh)."]}, "run_times": ["structure search with the learned potential PET-MAD and D3 (140 atoms): 336 s on 16 vCPUs (AMD EPYC).", "r²SCAN+rVV10 potentials and edges of a bulk crystal in our DFT code (8 atoms): 4 s on 16 vCPUs (AMD EPYC).", "HSE06 band edges of a bulk crystal in our DFT code (8 atoms): 6 s on 16 vCPUs (AMD EPYC).", "r²SCAN+rVV10 relaxation of a slab in our DFT code, 8 runs (60 to 140 atoms): 66 to 1,981 s each on 16 vCPUs (AMD EPYC, Intel Xeon).", "r²SCAN+rVV10 single point of a slab in our DFT code, 3 runs (140 atoms): 180 to 300 s each on 60 vCPUs (AMD EPYC, Intel Xeon).", "r²SCAN+rVV10 single point of a slab in our DFT code, 4 runs (60 to 80 atoms): 85 to 143 s each on 16 vCPUs (AMD EPYC, Intel Xeon)."]}